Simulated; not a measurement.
{"property": "segregation of a dopant, solute or vacancy to a planar fault", "host": "Ir", "host_structure": "fcc", "fault": "top of the slip by 1/6[1 1 -2] on (1 1 1)", "guest": "Au on a site of Ir", "series": ["Guests on sites of Ir at the top of the slip by 1/6[1 1 -2] on (1 1 1) in fcc Ir"], "definition": "A segregation energy is that of the cell with the guest at a site, less that with it at the reference, 10.0 Å from the fault's middle. A negative one means that the fault binds the guest. The crystal has slipped by 0.58 of the vector, where its energy is highest, so a negative one lowers the barrier to slip.", "method": "r²SCAN, with plane waves and PAW, in a fixed periodic cell of 120 sites, in which the faults lie 22 Å apart and the guest 9.4 Å from its images. The learned potential PET-MAD, which knows no charge, relaxed 15 starts, with the guest or its neighbours pushed off each site. r²SCAN relaxed every atom, from each ideal site, keeping each start's symmetry, with each atomic plane's centre held sideways. The plane waves faded out smoothly about a cutoff of 570 eV, with Gaussian smearing of 0.2 eV, and energies are taken to zero width. It was relaxed on 4×4×1 k-points, and its energy is on 7×7×2. The DFT code's search for lower electronic states ran on each final structure, on the coarser mesh, and included magnetic ones. PBEsol and RPBE repeated the main sites as single points on r²SCAN's structures, at 330 and 330 eV. The structures were scaled by 0.996 for PBEsol and 1.011 for RPBE, which brings the pure host to that functional's own volume. There is no spin–orbit coupling, and no vibration or temperature. Neighbours are listed out to 3.32 Å, or to 1.22 times the nearest one's distance if that is more.", "known_errors": "These segregation energies haven't been checked against measurements. Wider or longer cells, or denser k-meshes, moved the energies of ten substitutional solutes in nonmagnetic elemental metals by 0.005 eV (5%) on average, and at most by 0.02. Larger cells weren't tried in compounds. A search with three times the starts and no symmetry changed one of 13 cases drawn at random, none of them an interstitial, by over 0.01 eV. That was Ni in TiN, by 0.06, which can leave its site in several directions. A metal's expansion is an estimate, corrected by the finer mesh's stress and a guessed stiffness, and can differ by 0.05 Å from its relaxed structure's.", "segregation_energy_on_the_site_nearest_the_fault's_middle_eV": {"r2SCAN": -0.334, "PBEsol": -0.316, "RPBE": -0.303}, "agreement": "The methods agree on the sign. They span 0.031, or 10% of their mean size.", "sites": [{"height_ang": -1.16, "segregation_energy_eV": {"r2SCAN": -0.334, "PBEsol": -0.316, "RPBE": -0.303}, "r2SCAN": {"without_the_guest": {"neighbours_ang": "2 Ir at 2.695, 3 Ir at 2.707, 6 Ir at 2.719, 1 Ir at 3.220", "bader_charge_e": -0.02}, "neighbours_ang": "2 Ir at 2.723, 2 Ir at 2.744, 4 Ir at 2.770, 2 Ir at 2.774, 1 Ir at 2.809, 1 Ir at 3.192", "move_off_the_site_ang": 0.05, "bader_charge_e": -0.13, "segregation_on_the_coarser_mesh_eV": -0.317}}, {"height_ang": -3.37, "segregation_energy_eV": {"r2SCAN": 0.066, "PBEsol": 0.073, "RPBE": 0.068}, "r2SCAN": {"without_the_guest": {"neighbours_ang": "3 Ir at 2.707, 9 Ir at 2.718", "bader_charge_e": 0.02}, "neighbours_ang": "6 Ir at 2.754, 3 Ir at 2.761, 3 Ir at 2.770", "move_off_the_site_ang": 0.02, "bader_charge_e": -0.1, "segregation_on_the_coarser_mesh_eV": 0.065}}, {"height_ang": -5.58, "segregation_energy_eV": {"r2SCAN": 0.045}, "r2SCAN": {"without_the_guest": {"neighbours_ang": "12 Ir at 2.718", "bader_charge_e": 0.0}, "neighbours_ang": "6 Ir at 2.759, 5 Ir at 2.766, 1 Ir at 2.769", "move_off_the_site_ang": 0.0, "bader_charge_e": -0.12, "segregation_on_the_coarser_mesh_eV": 0.043}}, {"height_ang": -7.8, "segregation_energy_eV": {"r2SCAN": 0.003}, "r2SCAN": {"without_the_guest": {"neighbours_ang": "12 Ir at 2.719", "bader_charge_e": 0.0}, "neighbours_ang": "6 Ir at 2.760, 6 Ir at 2.767", "move_off_the_site_ang": 0.0, "bader_charge_e": -0.12, "segregation_on_the_coarser_mesh_eV": -0.008}}, {"height_ang": -10.02, "role": "the reference", "stands_at_eV": 0.0, "r2SCAN": {"without_the_guest": {"neighbours_ang": "12 Ir at 2.719", "bader_charge_e": 0.0}, "neighbours_ang": "6 Ir at 2.760, 6 Ir at 2.767", "move_off_the_site_ang": 0.0, "bader_charge_e": -0.12}}], "change_in_the_fault's_energy_for_each_percent_of_those_sites_mJ_per_m2": {"about": "It's an estimate for dilute guests spread at random, with no segregation. One part sums the energies on the 6 atomic planes of Ir nearest the fault, and is uncertain by about 0.8, from the reference alone. The other is from the fault's own stress, as each per cent changes the lattice by +0.068%, taken as alike along all axes.", "r2SCAN": -11.2, "its_parts": {"from_the_sites": -11.2, "from_the_lattice": -0.1}}, "relaxation_volume_at_the_reference_from_the_cell's_pressure_r2SCAN_ang3": 2.9, "clean_fault_r2SCAN": {"energy_mJ_per_m2": 730, "expansion_along_the_normal_ang": 0.07, "volume_for_each_site_ang3": 14.26}, "perfect_crystal_r2SCAN": {"space_group": "Fm-3m (225)", "unstrained_cell_to_which_the_indices_refer": {"a_ang": 3.845, "b_ang": 3.845, "c_ang": 3.845, "alpha": 90.0, "beta": 90.0, "gamma": 90.0}, "bulk_modulus_at_fixed_shape_and_sites_GPa": 377}, "structures_r2SCAN": {"about": "The atoms are those nearest the guest, in Å from it, with z along the fault's normal.", "cell_ang": [[8.157, -4.709, 0.0], [0.0, 9.419, 0.0], [-0.571, 1.24, 22.269]], "at_a_height_of_-1.16_ang": ["Au 0.000 0.000 0.000", "Ir -0.601 1.258 2.338", "Ir 0.789 -1.151 2.338", "Ir 1.363 2.381 -0.039", "Ir 2.744 -0.011 -0.038", "Ir -1.389 -2.393 -0.046", "Ir -2.768 -0.008 -0.048", "Ir -1.409 2.385 -0.043", "Ir 1.362 -2.414 -0.042", "Ir 1.361 -0.805 -2.280", "Ir -0.017 1.581 -2.281", "Ir -1.397 -0.807 -2.299", "Ir -1.942 -1.121 2.272", "Ir 2.124 1.226 2.278", "Ir 2.695 1.556 -2.247", "Ir -2.725 1.556 -2.243", "Ir -0.015 -3.140 -2.243", "Ir -3.299 1.233 2.278", "Ir -0.583 -3.474 2.279", "Ir 0.773 3.584 2.284", "Ir 3.490 -1.123 2.285", "Ir -0.588 -0.341 4.488", "Ir -1.948 3.589 2.288", "Ir 2.136 -3.483 2.287", "Ir 4.062 2.344 -0.048", "Ir -0.017 4.692 -0.045", "Ir 4.057 -2.362 -0.044", "Ir 4.067 -0.795 -2.257", "Ir -1.372 3.917 -2.256", "Ir 2.707 -3.148 -2.256"], "at_the_reference": ["Au 0.000 0.000 0.000", "Ir 1.380 2.389 0.000", "Ir -1.380 -2.389 0.001", "Ir 2.760 0.000 0.000", "Ir 1.380 -2.390 0.001", "Ir -2.760 0.000 0.001", "Ir -1.381 2.390 0.001", "Ir 1.381 -0.796 -2.260", "Ir 0.000 -1.595 2.262", "Ir -1.381 0.797 2.262", "Ir 0.000 1.595 -2.261", "Ir 1.382 0.798 2.261", "Ir -1.382 -0.798 -2.261", "Ir -2.711 1.565 -2.216", "Ir 2.711 1.566 -2.216", "Ir -2.711 -1.566 2.217", "Ir 0.000 -3.131 -2.216", "Ir 2.710 -1.565 2.217", "Ir 0.000 3.131 2.216", "Ir -4.078 -2.355 0.001", "Ir 0.000 -4.709 0.000", "Ir -4.078 2.355 0.001", "Ir 2.721 3.140 2.225", "Ir 4.080 -0.787 -2.224", "Ir -2.722 -3.139 -2.225", "Ir 1.359 -3.927 2.224", "Ir 2.722 -3.140 -2.224", "Ir -4.080 0.788 2.224", "Ir -1.359 3.927 -2.224", "Ir -2.722 3.140 2.225"]}, "run_times": ["r²SCAN relaxation of the perfect crystal, in the DFT code (1 atoms): 14 s on 8 vCPUs (AMD EPYC).", "r²SCAN single points of the perfect crystal, in the DFT code (10 atoms): 239 s on 8 vCPUs (AMD EPYC).", "r²SCAN relaxations and single points along a slip, in the DFT code, 2 runs (10 atoms): 245 to 1,993 s each on 16 vCPUs (AMD EPYC).", "a search of a guest's sites and forms on the learned potential PET-MAD (120 atoms): 44 s on 16 vCPUs (Intel Xeon).", "r²SCAN runs of the wide cell without a guest, in the DFT code, 2 runs (120 atoms): 435 to 1,418 s each on 16 vCPUs (AMD EPYC).", "r²SCAN relaxation and single point of a guest at one site, in the DFT code, 5 runs (120 atoms): 1,227 to 3,297 s each on 32 vCPUs (AMD EPYC, Intel Xeon).", "PBEsol search for the perfect crystal's volume, in the DFT code (1 atoms): 5 s on 8 vCPUs (AMD EPYC).", "PBEsol single points on r²SCAN's structures, in the DFT code, 3 runs (120 atoms): 1,356 to 6,640 s each on 16 vCPUs (AMD EPYC 9755, Intel Xeon).", "RPBE search for the perfect crystal's volume, in the DFT code (1 atoms): 4 s on 8 vCPUs (AMD EPYC).", "RPBE single points on r²SCAN's structures, in the DFT code, 3 runs (120 atoms): 1,268 to 6,251 s each on 16 vCPUs (AMD EPYC 9755, Intel Xeon)."]}